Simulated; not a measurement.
{"formula": "V6SnP", "space_group": "Pm-3", "property": "plasma frequency and Fermi velocity", "method": {"name": "r²SCAN", "program": "The DFT code and BoltzTraP2 26.3.1", "known_error": "In our tests on 28 metals, its plasma frequencies missed the measured ones by 13% in the median and were mostly too high, most of all in the magnets Fe and FeSn, at 1.7 and 2.6 times the measured."}, "notes": ["BoltzTraP2 interpolated the bands from 121 irreducible k-points. The sums over the Fermi surface are at 300 K, without spin–orbit coupling. The plasma frequency is Drude's, unscreened. All electrons are taken to have one mean free path λ, which isn't calculated. Correlations that make electrons heavier are left out."], "values": {"plasma_frequency_eV": 3.14, "rms_fermi_velocity_1e5_m_per_s": 2.54, "resistivity_times_mean_free_path_1e-16_ohm_m2": 14.8}, "structure": {"cell": {"a": 4.777}, "sites": [["V", "6f", 0.2652, 0, 0.5], ["Sn", "1a", 0, 0, 0], ["P", "1b", 0.5, 0.5, 0.5]], "relaxed_in": "r²SCAN", "starting_structure": "a guess, made by putting other elements into a known structure and scaling its cell"}, "ground_state": {"method": "r²SCAN", "program": "dft", "energy_above_hull_meV_per_atom": 82, "magnetic_order": "none"}, "notes_on_the_results": {"notes": ["On their own k-mesh, these sums have 0.80 states per eV and atom at the Fermi level."]}, "run_times": {"this_property": ["r²SCAN single point with band energies, 2 runs (8 atoms, 432 k-points): 9 s (bands at 48 k-points) and 11 s (bands at 121 k-points) on 4 vCPUs (AMD EPYC).", "r²SCAN single point with band energies (8 atoms, 432 k-points, bands at 320 k-points): 11 s on 16 vCPUs (AMD EPYC).", "BoltzTraP2, band interpolation and Boltzmann transport, 2 runs (8 atoms, 8 bands): 3 s (48 irreducible k-points) and 3 s (121 irreducible k-points) on 4 vCPUs (AMD EPYC).", "Together these used 4.7 vCPU-minutes."]}}